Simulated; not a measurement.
{"formula": "Y5Fe2S2", "space_group": "Cmcm", "property": "magnetic ground state among collinear orders", "method": {"name": "r²SCAN", "program": "dft", "known_error": "On metals of V to Ni other than oxides and halides in our tests, it told rightly whether a magnet has a net moment or is an antiferromagnet in 82 of 96, made strong magnets' net moments 14% too large on average, and gave moments to 13 of 22 that have no magnetic order. Its competing phases and elements may have used any of our builds. Put on one zero, their energies agreed within 0.13 meV per atom in nine of ten, but about one magnetic run in fifty ended in another state."}, "notes": ["The moments are spins alone, and a site's is that within a sphere whose radius is about 0.4 of its atom's shortest bond.", "A label such as Y2 counts that element's sites, in the structure's order.", "Plain r²SCAN's moments in the antiferromagnetic metals that we tested were about right where the measured ones are large, but 1 to 2 μB too high where those are about 2 μB or less. Plain r²SCAN also gives moments, small or large, to many metals that have no magnetic order."], "caution": "Some of these results are doubtful; see the notes after them.", "structure": {"cell": {"a": 3.753, "b": 14.607, "c": 14.499}, "sites": [["Y", "4c", 0, 0.1015, 0.25], ["Y", "8f", 0, 0.2559, 0.6093], ["Y", "8f", 0, 0.4553, 0.1083], ["Fe", "4c", 0, 0.3102, 0.25], ["Fe", "4c", 0, 0.9022, 0.25], ["S", "8f", 0, 0.1141, 0.0377]], "relaxed_in": "r²SCAN", "starting_structure": "a guess, made by putting other elements into another crystal's structure, and relaxing or resizing it with learned potentials"}, "values": {"magnetic_order": "antiferromagnetic", "kind_of_order_is_decided_in_this_method": true, "net_moment_μB_per_formula_unit": 0.0, "site_moments_μB": {"Y2": [0.26, -0.26, 0.16, -0.16], "Y3": [0.26, -0.26, 0.18, -0.18], "Fe1": [2.38, -2.38], "Fe2": [2.23, -2.23]}, "list_of_orders": [{"order": "the ground state's order (spins opposed in none of the Fe1–Fe2 pairs at 2.29 Å, all at 5.93 Å and half of the Fe1–Fe1 pairs at 7.71 Å)", "energy_meV_per_magnetic_atom": -28}, {"order": "spins opposed in none of the Fe1–Fe2 pairs at 2.29 Å, all at 5.93 Å and all of the Fe1–Fe1 pairs at 7.71 Å", "energy_meV_per_magnetic_atom": -16.2}, {"order": "parallel spins", "energy_meV_per_magnetic_atom": 0}, {"order": "spins opposed in all of the Fe1–Fe2 pairs at 2.29 Å, all at 5.93 Å and half of the Fe1–Fe1 pairs at 7.71 Å", "energy_meV_per_magnetic_atom": 140}]}, "ground_state": {"method": "r²SCAN", "program": "dft", "energy_above_hull_meV_per_atom": 154}, "notes_on_the_results": {"notes": ["By their coarse meshes of k-points, the list's energies can be several meV off.", "Spins are parallel out to 5.79 Å, and opposed in all of the Fe1–Fe2 pairs at 5.96 Å and in all at 7.04 Å. The pairs that S bridges at over 140° are Y–S–Y at 5.70 Å (153°), half opposed.", "This is the lowest state found from 20 collinear starts. The list's distances and energies, per Fe, are from rougher runs with fewer k-points, on the structure relaxed from parallel spins. With the two compared states relaxed and with the full k-points, this state lies 34 meV per Fe below parallel spins. The list leaves out further states, from +2.7 up.", "In its magnetic order, a distortion shifts atoms by up to 0.02 Å, which is averaged out in the structure that is given."]}}